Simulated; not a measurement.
{"formula": "Na2HgGe2S6", "space_group": "Cc", "property": "Bader charges", "method": {"name": "r²SCAN, with Bader's analysis of the density", "program": "our DFT code", "known_error": "In our tests on over 100 crystals, our DFT code's and VASP's mean charges of an element differed by 0.01 e in the median, and by about 0.3 e at most, in perchlorates, where our DFT code's match a calculation with all the electrons."}, "notes": ["Sites are numbered by element in the order of the structure's list, and are given only where an element's atoms differ by 0.05 e or more.", "A Bader charge is not an oxidation state: in a salt it's usually smaller, and in an alloy it also counts how the atoms share the space.", "Our own script averages the atoms' charges, and gives any maximum of the density on a bond between two like atoms of a non-metal or metalloid to those atoms.", "The values leave out spin–orbit coupling.", "The remaining notes are on the crystal's structure and ground state.", "The gap in r²SCAN is typically 20 to 30% too narrow, by our tests."], "structure": {"cell": {"a": 7.329, "b": 12.736, "c": 11.669, "beta": 98.82}, "sites": [["Na", "4a", 0, 0.0107, 0], ["Na", "4a", 0.1082, 0.3004, 0.6392], ["Hg", "4a", 0.1686, 0.2501, 0.2887], ["Ge", "4a", 0.0418, 0.3617, 0.0136], ["Ge", "4a", 0.3566, 0.0237, 0.7657], ["S", "4a", 0.0948, 0.0544, 0.2759], ["S", "4a", 0.1128, 0.4334, 0.8492], ["S", "4a", 0.3058, 0.3426, 0.1274], ["S", "4a", 0.3471, 0.1857, 0.8193], ["S", "4a", 0.371, 0.2798, 0.4877], ["S", "4a", 0.391, 0.0008, 0.0774]], "relaxed_in": "r²SCAN", "starting_structure": "a guess, made by putting other elements into another crystal's structure, and relaxing or resizing it with learned potentials"}, "values": {"mean_charges_e": {"Na": 0.88, "Hg": 0.58, "Ge": 1.43, "S": -0.87}, "charges_of_unlike_sites_e": {"S1": -0.85, "S2": -0.86, "S3": -0.86, "S4": -0.82, "S5": -0.91, "S6": -0.91}, "mean_basin_volumes_Å3": {"Na": 10.7, "Hg": 24.1, "Ge": 12.6, "S": 33.0}}, "ground_state": {"method": "r²SCAN", "program": "our DFT code", "energy_above_hull_meV_per_atom": 2, "magnetic_order": "none"}, "run_times": {"this_property": ["Our DFT code, r²SCAN single point with Bader charges (22 atoms, 75 k-points): 30 s on 16 vCPUs (Intel Xeon)."]}}